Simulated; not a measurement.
{"series": "Ti at the Σ3 (111)[1-10] symmetric tilt boundary of bcc metals", "what_changes": "the host", "about": "These values are gathered from the members' own records, and the series may have further members that aren't given here. A pair of members is compared in the methods that have both. The methods disagree on it if two put it in opposite orders, each by more than any stated margin, and it's otherwise too close to tell if one is within that margin. Signs are counted likewise. A percentage is null where the mean size is within the margin. Agreement between methods doesn't show that they're right.", "quantities": [{"quantity": "segregation energy, in eV: the guest's lowest form at the boundary less its lowest in the bulk, so negative where it's bound", "methods_and_checks": ["r²SCAN relaxations, from a learned potential's search, with the other methods as single points on those structures, scaled to their own lattices. They're at 0 K, with one guest in a small periodic cell. In our tests on 14 cases in metals, twice the area moved the lowest segregation energy by 0.04 eV on average (6% of the mean size, and at most 0.20 eV), and the change in the work of separation by 0.05 eV on average (5% of the mean size, and at most 0.39 eV). Harder searches on other potentials found a form over 0.05 eV lower, in the bulk or at the boundary, in none of 40 random cases, and on the faces in 1 of 40. This sort missed its lab check, of segregation energies in metals. Differences between guests' enthalpies in one metal were off by 0.43 eV, or 139% of their measured size. The median of three of our higher-energy boundaries stood for a polycrystal. Ours is the lowest site's energy at 0 K, while a measurement is made hot, and averages over many sites."], "members": [{"member": "Mo", "r²SCAN": 0.12, "PBEsol": 0.18, "RPBE": 0.13}, {"member": "W", "r²SCAN": 0.07, "PBEsol": 0.21, "RPBE": 0.1}], "agreement": {"margin": 0.05, "all methods": {"on_each_member's_sign": {"agree": 2, "disagree": 0}, "on_each_pair's_order": {"agree": 0, "disagree": 0, "too_close_to_tell": 1}}, "PBEsol against r²SCAN": {"on_each_member's_sign": {"agree": 2, "disagree": 0}, "on_each_pair's_order": {"agree": 0, "disagree": 0, "too_close_to_tell": 1}, "mean_difference": 0.1, "mean_absolute_difference_as_percent_of_the_mean_size": 105.3, "mean_absolute_difference_in_changes_between_members_as_percent_of_their_mean_size": null}, "RPBE against r²SCAN": {"on_each_member's_sign": {"agree": 2, "disagree": 0}, "on_each_pair's_order": {"agree": 0, "disagree": 0, "too_close_to_tell": 1}, "mean_difference": 0.02, "mean_absolute_difference_as_percent_of_the_mean_size": 21.1, "mean_absolute_difference_in_changes_between_members_as_percent_of_their_mean_size": null}}}, {"quantity": "change in the ideal work of separation, in eV for each guest, when the boundary is parted into two free faces, with the guest in its lowest form on or just under either face", "methods_and_checks": ["r²SCAN relaxations, from a learned potential's search, with the other methods as single points on those structures, scaled to their own lattices. They're at 0 K, with one guest in a small periodic cell. In our tests on 14 cases in metals, twice the area moved the lowest segregation energy by 0.04 eV on average (6% of the mean size, and at most 0.20 eV), and the change in the work of separation by 0.05 eV on average (5% of the mean size, and at most 0.39 eV). Harder searches on other potentials found a form over 0.05 eV lower, in the bulk or at the boundary, in none of 40 random cases, and on the faces in 1 of 40. This sort passed its lab check, of the sign of a guest's effect on cohesion in metals. Most of those measurements are loose, and the size of the change is unchecked."], "members": [{"member": "Mo", "r²SCAN": -0.2, "PBEsol": -0.24, "RPBE": -0.21}, {"member": "W", "r²SCAN": -0.55, "PBEsol": -0.64, "RPBE": -0.51}], "agreement": {"margin": 0.05, "all methods": {"on_each_member's_sign": {"agree": 2, "disagree": 0}, "on_each_pair's_order": {"agree": 1, "disagree": 0}}, "PBEsol against r²SCAN": {"on_each_member's_sign": {"agree": 2, "disagree": 0}, "on_each_pair's_order": {"agree": 1, "disagree": 0}, "mean_difference": -0.065, "mean_absolute_difference_as_percent_of_the_mean_size": 17.3, "mean_absolute_difference_in_changes_between_members_as_percent_of_their_mean_size": 14.3}, "RPBE against r²SCAN": {"on_each_member's_sign": {"agree": 2, "disagree": 0}, "on_each_pair's_order": {"agree": 1, "disagree": 0}, "mean_difference": 0.015, "mean_absolute_difference_as_percent_of_the_mean_size": 6.7, "mean_absolute_difference_in_changes_between_members_as_percent_of_their_mean_size": 14.3}}}]}